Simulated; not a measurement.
{"formula": "Zr2O(AsO4)2", "space_group": "Cmce", "property": "Bader charges", "method": {"name": "r²SCAN, with Bader's analysis of the density", "program": "our DFT code", "known_error": "In our tests on over 100 crystals, our DFT code's and VASP's mean charges of an element differed by 0.01 e in the median, and by about 0.3 e at most, in perchlorates, where our DFT code's match a calculation with all the electrons."}, "notes": ["A Bader charge is not an oxidation state: in a salt it's usually smaller, and in an alloy it also counts how the atoms share the space.", "Our own script averages the atoms' charges, and gives any maximum of the density on a bond between two like atoms of a non-metal or metalloid to those atoms.", "The remaining notes are on the crystal's structure and ground state.", "The gap in r²SCAN is typically 20 to 30% too narrow, by our tests."], "structure": {"cell": {"a": 6.774, "b": 8.989, "c": 12.305}, "sites": [["Zr", "8f", 0, 0.2017, 0.0574], ["As", "8f", 0, 0.1012, 0.3503], ["O", "4a", 0, 0, 0], ["O", "8f", 0, 0.0777, 0.6198], ["O", "8f", 0, 0.1259, 0.2173], ["O", "16g", 0.1808, 0.1968, 0.4174]], "relaxed_in": "r²SCAN", "starting_structure": "a guess, made by putting other elements into another crystal's structure, and relaxing or resizing it with learned potentials"}, "values": {"mean_charges_e": {"Zr": 2.77, "As": 2.91, "O": -1.26}, "mean_basin_volumes_Å3": {"Zr": 10.0, "As": 7.8, "O": 16.2}}, "ground_state": {"method": "r²SCAN", "program": "our DFT code", "energy_above_hull_meV_per_atom": 8, "magnetic_order": "none"}, "notes_on_the_results": {"notes": ["The basins leave out 3% of the cell, where the density is under 0.001 electrons per bohr³.", "The remaining notes are on the crystal's structure and ground state.", "The crystal lies 8 meV per atom above another structure of this formula, one built by analogy with a form of Zr₂P₂O₉, in space group C2/m."]}, "run_times": {"this_property": ["Our DFT code, r²SCAN single point with Bader charges (26 atoms, 96 k-points): 12 s on 16 vCPUs (AMD EPYC)."]}}